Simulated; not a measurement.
{"formula": "Pt6Cu5Si", "space_group": "Immm", "property": "Bader charges", "method": {"name": "r²SCAN, with Bader's analysis of the density", "program": "our DFT code", "known_error": "In our tests on over 100 crystals, our DFT code's and VASP's mean charges of an element differed by 0.01 e in the median, and by about 0.3 e at most, in perchlorates, where our DFT code's match a calculation with all the electrons."}, "notes": ["Sites are numbered by element in the order of the structure's list, and are given only where an element's atoms differ by 0.05 e or more.", "A Bader charge is not an oxidation state: in a salt it's usually smaller, and in an alloy it also counts how the atoms share the space.", "Our own script averages the atoms' charges, and gives any maximum of the density on a bond between two like atoms of a non-metal or metalloid to those atoms.", "Electrons between the atoms, as in an electride, count as an atom's unless the density has a maximum there.", "The values leave out spin–orbit coupling."], "caution": "The crystal's structure or ground state is in some doubt; see the notes after the results.", "structure": {"cell": {"a": 4.005, "b": 6.815, "c": 11.821}, "sites": [["Pt", "4g", 0, 0.2776, 0], ["Pt", "8l", 0, 0.2349, 0.3367], ["Cu", "2b", 0, 0.5, 0.5], ["Cu", "4i", 0, 0, 0.1572], ["Cu", "4j", 0.5, 0, 0.3156], ["Si", "2c", 0.5, 0.5, 0]], "relaxed_in": "r²SCAN", "starting_structure": "a guess, made by putting other elements into another crystal's structure, and relaxing or resizing it with learned potentials"}, "values": {"mean_charges_e": {"Pt": -0.56, "Cu": 0.39, "Si": 1.43}, "charges_of_unlike_sites_e": {"Pt1": -0.6, "Pt2": -0.54}, "mean_basin_volumes_Å3": {"Pt": 17.1, "Cu": 10.1, "Si": 8.1}}, "ground_state": {"method": "r²SCAN", "program": "our DFT code", "energy_above_hull_meV_per_atom": 0, "magnetic_order": "none"}, "notes_on_the_results": {"notes": ["The remaining notes are on the crystal's structure and ground state.", "Learned potentials relaxed some other structures of this formula and put them higher, and DFT didn't calculate them, so one may still be lower."]}, "run_times": {"this_property": ["Our DFT code, r²SCAN single point with Bader charges (12 atoms, 540 k-points): 76 s on 4 vCPUs (Intel Xeon)."]}}